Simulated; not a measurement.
{"property": "segregation of a dopant, solute or vacancy to a planar fault", "host": "W", "host_structure": "bcc", "fault": "top of the slip by 1/2[1 1 -1] on (1 1 2)", "guest": "Fe on a site of W", "series": ["Guests on sites of W at the top of the slip by 1/2[1 1 -1] on (1 1 2) in bcc W"], "definition": "A segregation energy is that of the cell with the guest at a site, less that with it at the reference, 11.1 Å from the fault's middle. A negative one means that the fault binds the guest. The crystal has slipped by 0.43 of the vector, where its energy is highest, so a negative one lowers the barrier to slip.", "method": "r²SCAN, with plane waves and PAW, in a fixed periodic cell of 102 sites, in which the faults lie 22 Å apart and the guest 9.0 Å from its images. The learned potential PET-MAD, which knows no charge, relaxed 15 starts, with the guest or its neighbours pushed off each site. r²SCAN relaxed every atom, from each ideal site, keeping each start's symmetry, with each atomic plane's centre held sideways. The plane waves faded out smoothly about a cutoff of 510 eV, with Gaussian smearing of 0.2 eV, and energies are taken to zero width. It was relaxed on 4×4×1 k-points, and its energy is on 7×7×2. The DFT code's search for lower electronic states ran on each final structure, on the coarser mesh, and included magnetic ones. PBEsol and RPBE repeated the main sites as single points on r²SCAN's structures, at 390 and 390 eV. The structures were scaled by 0.995 for PBEsol and 1.009 for RPBE, which brings the pure host to that functional's own volume. There is no spin–orbit coupling, and no vibration or temperature. Neighbours are listed out to 3.35 Å, or to 1.22 times the nearest one's distance if that is more.", "known_errors": "These segregation energies haven't been checked against measurements. Wider or longer cells, or denser k-meshes, moved the energies of ten substitutional solutes in nonmagnetic elemental metals by 0.005 eV (5%) on average, and at most by 0.02. Larger cells weren't tried in compounds. A search with three times the starts and no symmetry changed one of 13 cases drawn at random, none of them an interstitial, by over 0.01 eV. That was Ni in TiN, by 0.06, which can leave its site in several directions. A metal's expansion is an estimate, corrected by the finer mesh's stress and a guessed stiffness, and can differ by 0.05 Å from its relaxed structure's.", "segregation_energy_on_the_site_nearest_the_fault's_middle_eV": {"r2SCAN": -0.598, "PBEsol": -0.66, "RPBE": -0.584}, "agreement": "The methods agree on the sign. They span 0.076, or 12% of their mean size.", "sites": [{"height_ang": -0.75, "segregation_energy_eV": {"r2SCAN": -0.598, "PBEsol": -0.66, "RPBE": -0.584}, "r2SCAN": {"without_the_guest": {"neighbours_ang": "2 W at 2.713, 5 W at 2.743, 1 W at 2.869, 3 W at 3.168", "bader_charge_e": -0.03}, "neighbours_ang": "3 W at 2.647, 1 W at 2.677, 2 W at 2.688, 1 W at 2.733, 1 W at 2.891, 1 W at 3.080, 2 W at 3.133", "move_off_the_site_ang": 0.08, "bader_charge_e": -0.03, "moment_muB": 2.58, "segregation_on_the_coarser_mesh_eV": -0.614}}, {"height_ang": -2.04, "segregation_energy_eV": {"r2SCAN": -0.257, "PBEsol": -0.279, "RPBE": -0.252}, "r2SCAN": {"without_the_guest": {"neighbours_ang": "1 W at 2.736, 4 W at 2.743, 2 W at 2.747, 1 W at 2.869, 1 W at 3.162, 4 W at 3.169", "bader_charge_e": 0.03}, "neighbours_ang": "1 W at 2.708, 2 W at 2.719, 1 W at 2.724, 2 W at 2.729, 1 W at 2.741, 1 W at 2.827, 1 W at 3.138, 4 W at 3.148", "move_off_the_site_ang": 0.01, "bader_charge_e": 0.07, "moment_muB": 2.65, "segregation_on_the_coarser_mesh_eV": -0.277}}, {"height_ang": -3.34, "segregation_energy_eV": {"r2SCAN": 0.019}, "r2SCAN": {"without_the_guest": {"neighbours_ang": "1 W at 2.732, 2 W at 2.738, 5 W at 2.745, 1 W at 3.158, 2 W at 3.163, 3 W at 3.170", "bader_charge_e": 0.01}, "neighbours_ang": "1 W at 2.709, 3 W at 2.718, 3 W at 2.730, 1 W at 2.740, 1 W at 3.125, 3 W at 3.143, 2 W at 3.149", "move_off_the_site_ang": 0.01, "bader_charge_e": 0.09, "moment_muB": 2.61, "segregation_on_the_coarser_mesh_eV": 0.007}}, {"height_ang": -9.8, "segregation_energy_eV": {"r2SCAN": 0.018}, "r2SCAN": {"without_the_guest": {"neighbours_ang": "8 W at 2.744, 6 W at 3.169", "bader_charge_e": 0.0}, "neighbours_ang": "2 W at 2.729, 6 W at 2.734, 4 W at 3.144, 2 W at 3.148", "move_off_the_site_ang": 0.0, "bader_charge_e": 0.12, "moment_muB": 2.73, "segregation_on_the_coarser_mesh_eV": 0.015}}, {"height_ang": -11.09, "role": "the reference", "stands_at_eV": 0.0, "r2SCAN": {"without_the_guest": {"neighbours_ang": "8 W at 2.744, 6 W at 3.169", "bader_charge_e": 0.0}, "neighbours_ang": "2 W at 2.729, 6 W at 2.734, 6 W at 3.146", "move_off_the_site_ang": 0.0, "bader_charge_e": 0.11, "moment_muB": 2.73}}], "relaxation_volume_at_the_reference_from_the_cell's_pressure_r2SCAN_ang3": -3.0, "clean_fault_r2SCAN": {"energy_mJ_per_m2": 2019, "expansion_along_the_normal_ang": 0.19, "volume_for_each_site_ang3": 16.05}, "perfect_crystal_r2SCAN": {"space_group": "Im-3m (229)", "unstrained_cell_to_which_the_indices_refer": {"a_ang": 3.169, "b_ang": 3.169, "c_ang": 3.169, "alpha": 90.0, "beta": 90.0, "gamma": 90.0}, "bulk_modulus_at_fixed_shape_and_sites_GPa": 319}, "structures_r2SCAN": {"about": "The atoms are those nearest the guest, in Å from it, with z along the fault's normal.", "cell_ang": [[0.0, -8.963, 0.0], [8.233, 4.482, 0.0], [0.65, -2.241, 22.181]], "at_a_height_of_-0.75_ang": ["Fe 0.000 0.000 0.000", "W -0.234 2.158 1.513", "W -2.646 -0.001 0.064", "W -0.233 -2.162 1.511", "W 0.943 -0.001 -2.505", "W -0.869 2.239 -1.204", "W -0.869 -2.242 -1.205", "W 2.733 -0.002 0.063", "W 0.686 -0.002 2.808", "W -1.779 -0.002 -2.515", "W 1.852 2.223 -1.198", "W 1.851 -2.226 -1.198", "W -2.067 -0.001 2.879", "W 2.515 2.255 1.578", "W 2.520 -2.259 1.577", "W -2.968 2.211 1.561", "W -2.969 -2.213 1.560", "W 0.039 2.241 -3.793", "W 0.038 -2.245 -3.793", "W -3.615 2.243 -1.218", "W -3.615 -2.246 -1.218", "W 3.432 -0.002 2.836", "W 3.686 -0.002 -2.511", "W 0.068 4.479 0.081", "W -1.139 2.237 4.137", "W -1.140 -2.240 4.136", "W 1.597 2.235 4.145", "W 1.598 -2.237 4.145"], "at_the_reference": ["Fe 0.000 0.000 0.000", "W 0.911 0.000 -2.573", "W -0.911 0.000 2.573", "W 0.910 -2.235 1.286", "W 2.734 0.000 0.000", "W -0.910 2.235 -1.286", "W 0.909 2.234 1.286", "W -0.909 -2.234 -1.286", "W -2.734 0.000 0.000", "W 1.817 0.000 2.565", "W -1.817 0.000 -2.565", "W 1.819 -2.225 -1.282", "W -1.819 2.225 1.282", "W 1.819 2.225 -1.282", "W -1.819 -2.225 1.282", "W 0.000 2.239 -3.872", "W 0.000 -2.239 3.872", "W 0.000 -2.239 -3.873", "W 0.000 2.239 3.873", "W 3.654 -2.239 1.291", "W -3.654 2.239 -1.291", "W 3.653 2.239 1.291", "W -3.653 -2.239 -1.291", "W -3.658 0.000 2.580", "W 3.658 0.000 -2.580", "W 0.000 4.482 0.000"]}, "run_times": ["r²SCAN relaxation of the perfect crystal, in the DFT code (1 atoms): 11 s on 8 vCPUs (AMD EPYC).", "r²SCAN single points of the perfect crystal, in the DFT code (17 atoms): 306 s on 8 vCPUs (AMD EPYC).", "r²SCAN relaxations and single points along a slip, in the DFT code, 2 runs (17 atoms): 165 to 1,400 s each on 16 vCPUs (AMD EPYC).", "a search of a guest's sites and forms on the learned potential PET-MAD (102 atoms): 32 s on 16 vCPUs (Intel Xeon).", "r²SCAN runs of the wide cell without a guest, in the DFT code, 2 runs (102 atoms): 263 to 457 s each on 16 vCPUs (AMD EPYC, Intel Xeon).", "r²SCAN relaxation and single point of a guest at one site, in the DFT code, 4 runs (102 atoms): 680 to 2,153 s each on 32 vCPUs (AMD EPYC, AMD EPYC 9755).", "r²SCAN relaxation and single point of a guest at one site, in the DFT code (102 atoms): 2,501 s on 16 vCPUs (Intel Xeon 6975P-C).", "PBEsol search for the perfect crystal's volume, in the DFT code (1 atoms): 5 s on 8 vCPUs (AMD EPYC).", "PBEsol single points on r²SCAN's structures, in the DFT code (102 atoms): 1,318 s on 16 vCPUs (AMD EPYC 9755).", "PBEsol single points on r²SCAN's structures, in the DFT code, 2 runs (102 atoms): 27 to 29 s each on one H100.", "RPBE search for the perfect crystal's volume, in the DFT code (1 atoms): 5 s on 8 vCPUs (AMD EPYC).", "RPBE single points on r²SCAN's structures, in the DFT code (102 atoms): 1,070 s on 16 vCPUs (Intel Xeon 6975P-C).", "RPBE single points on r²SCAN's structures, in the DFT code, 2 runs (102 atoms): 28 to 29 s each on one H100."]}